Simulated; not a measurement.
{"formula": "BiNb3(PO4)6", "space_group": "R3", "property": "orbital make-up of the electronic states", "method": {"name": "r²SCAN, with Löwdin's projections of the states", "program": "our DFT code", "known_error": "In our tests on 61 crystals, our DFT code and VASP agreed within 0.05 eV on a centre and 1 point on a share nine times in ten, but another choice of orbitals often changes a share by 10 to 60% of itself, and typically moves a centre by 0.1 eV, or by 0.3 for an early metal's d and 0.7 for a metal's p."}, "notes": ["Our DFT code projects the states on free atoms' orbitals, made orthogonal by Löwdin's method, and our own script averages over energy, so counts and shares are approximate.", "A shell's centre is the mean energy of the middle 80% of its filled states, over all its element's atoms, and its marks are the means around their 10% and 90% points. Its count includes its share of the bonds, so a formally empty shell has one too.", "What a shell has below the lowest energy that is counted, as in the 2s bands of N, O and F, is left out, so its count can be short.", "Energies are from the valence-band top, and states are counted down to −12 eV, or −17 for Bi 6s. A shell may have gaps between its marks, so its centre is a mean and needn't be a level. Weight in a distant band can pull a mark far out, and the centre too.", "The shares of the highest filled and the lowest empty state are means over any states that are degenerate with them. Those within 0.3 eV can differ, since a flatter band nearby can outweigh that state.", "The rest of the states lies in shells that aren't named, such as most elements' outer s, or in no orbital, as between the atoms. Most metals' empty p shells aren't projected on, so their neighbours' counts and shares take in part of that weight.", "These states are calculated without spin–orbit coupling, which would split Bi 6p."], "values": {"filled_shells": {"Bi 6s": {"electrons_per_atom": 1.9, "centre_eV": -6.96, "lower_mark_eV": -10.2, "upper_mark_eV": 0.0}, "Bi 6p": {"electrons_per_atom": 1.1, "centre_eV": -5.01, "lower_mark_eV": -7.2, "upper_mark_eV": -1.9}, "Nb 4d": {"electrons_per_atom": 2.5, "centre_eV": -5.11, "lower_mark_eV": -8.8, "upper_mark_eV": -2.3}, "P 3p": {"electrons_per_atom": 1.0, "centre_eV": -5.6, "lower_mark_eV": -7.5, "upper_mark_eV": -2.6}, "O 2p": {"electrons_per_atom": 5.0, "centre_eV": -3.39, "lower_mark_eV": -7.2, "upper_mark_eV": -1.0}}, "shares_within_0.3_eV_of_the_valence_band_top_percent": {"O 2p": 73, "Bi 6s": 19, "P 3p": 2, "Nb 4d": 1, "Bi 6p": 1, "the rest": 5}, "shares_within_0.3_eV_of_the_conduction_band_bottom_percent": {"Nb 4d": 69, "O 2p": 21, "P 3p": 4, "the rest": 6}, "shares_of_the_highest_filled_state_percent": {"O 2p": 74, "Bi 6s": 18, "P 3p": 2, "Nb 4d": 1, "Bi 6p": 1, "the rest": 5}, "shares_of_the_lowest_empty_state_percent": {"Nb 4d": 70, "O 2p": 17, "P 3p": 7, "the rest": 6}}, "structure": {"cell": {"a": 8.758, "c": 22.459}, "sites": [["Bi", "3a", 0, 0, -0.0001], ["Nb", "3a", 0, 0, 0.2231], ["Nb", "3a", 0, 0, 0.5047], ["Nb", "3a", 0, 0, 0.7228], ["P", "9b", 0.0457, 0.3791, 0.7817], ["P", "9b", 0.0783, 0.6922, 0.2803], ["O", "9b", 0.0231, 0.2037, 0.4608], ["O", "9b", 0.021, 0.8328, 0.2747], ["O", "9b", 0.0599, 0.2111, 0.7702], ["O", "9b", 0.0666, 0.2326, 0.0628], ["O", "9b", 0.1579, 0.7494, 0.6148], ["O", "9b", 0.1577, 0.4712, 0.8376], ["O", "9b", 0.1907, 0.7202, 0.2248], ["O", "9b", 0.1959, 0.7358, 0.3363]], "relaxed_in": "r²SCAN", "starting_structure": "a guess, made by putting other elements into another crystal's structure, and relaxing or resizing it with learned potentials"}, "ground_state": {"method": "r²SCAN", "program": "our DFT code", "energy_above_hull_meV_per_atom": 0, "magnetic_order": "none"}, "notes_on_the_results": {"notes": ["The remaining notes are on the crystal's structure and ground state.", "Without spin–orbit coupling, a wide gap in r²SCAN of an oxide of Bi is typically within about 10% of the measured edge of absorption."]}, "run_times": {"this_property": ["Our DFT code, r²SCAN single point with density of states (34 atoms, 4×4×4 k-mesh, 8×8×8 k-mesh for the density of states): 98 s on 16 vCPUs (AMD EPYC)."]}}